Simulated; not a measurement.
{"subject": "Diffusion of Ge in place of Al, with one Al vacancy, along the Σ3 (112)[1-10] symmetric tilt boundary of IrAl (CsCl type)", "series": ["Vacancies, alone or with a guest, diffusing along the Σ3 (112)[1-10] symmetric tilt boundary of IrAl (CsCl type), in which the moving element changes", "Diffusion of Ge in place of Al, with one Al vacancy, along grain boundaries of IrAl (CsCl type), in which the boundary changes"], "method": "Plane-wave PAW r²SCAN in our DFT code, at a cutoff of 570 eV, with no spin–orbit coupling, zero-point energy, tunnelling or entropy. The periodic cell has 160 sites and one defect, 9.9 Å from its images. Its size is fixed, as are the atoms at its second boundary, 12.4 Å away. The perfect crystal's cell has 128 sites, and meshes that are about as dense. A learned potential proposed the defect's forms and the hops between them, some of several atoms at once, within about 4.5 Å of the boundary. An optimiser of ours then relaxed on r²SCAN's forces the forms that might be lowest, and the forms and saddles of the lowest routes, aiming at 0.03 eV/Å, on 4 k-points and with a Gaussian smearing of 0.25 eV. Those runs had no spin. It passed by those of the host's hops that the potential, corrected by the case's DFT results, put about 0.3 eV or more under their route's top. Hops in which atoms pass from site to site in a ring round the cell, or that take an antisite about half its width from the rest of the defect, were left out. Each relaxed hop was traced from end to end, in steps that move no atom by more than about 1 Å, so a short one may have no points but its ends and its top. No frequencies were calculated. Each energy is a single point on 27 k-points, with a search for lower electronic states, extrapolated from a smearing of 0.15 eV. There the program solves a few k-points and interpolates to the rest, and the search's trials take a coarser mesh. The other methods are such single points on r²SCAN's deciding structures, on 27 k-points, scaled to their own volume of IrAl: PBEsol (330 eV, lengths × 0.9984) and RPBE (330 eV, lengths × 1.0128). Lengths, charges and moments are r²SCAN's. A route is a chain of hops that carries Ge on without end, at least partly along the named direction, and its migration barrier is its highest point over that defect's lowest form. A guest and its vacancy or extra atom travel together, within about half the cell's width, so routes on which they part are left out. Of the host's atoms only Al was sent from site to site, so forms and routes with antisites weren't sought, though any that turned up count. They could raise or lower the barrier. Each migration barrier counts from the lowest state in its own cell, so where the boundary binds the mover it can have a higher one than the crystal and still carry more.", "known_errors": "In random cases without a gap, a second search, twice as hard and on another potential, changed the easiest direction's value by 0.03 eV on average (2% of the mean value), and by over 0.1 eV in 4 of 32, and the other direction's by 0.02 eV on average (1% of the mean value), and by over 0.1 eV in 3 of 32. In tests, mostly of metals' grain boundaries, a new search in a cell of about twice the area changed the easiest direction's value by 0.15 eV on average (8% of the mean value), and by over 0.1 eV in 7 of 12, and the other direction's by 0.13 eV on average (6% of the mean value), and by over 0.1 eV in 3 of 11. One ordered boundary or interface at 0 K isn't a real one, which is more disordered and has many routes. Perfect IrAl is barely stable against vacancies, and in r²SCAN slightly unstable. ", "lab_check": "Too few measurements could be compared to pass or fail our migration barriers in conducting compounds. The mean error of r²SCAN was 1.56 eV for 3 loosely measured activation energies of guests in films of TiN (205% of their size, with all of ours too high). Such measurements disagree widely, and a film may have open gaps between its grains.", "clean_boundary": {"method": "r²SCAN", "crystal": "CsCl type", "sigma": 3, "disorientation_deg": 60.0, "energy_J_m2": 0.603, "excess_volume_A": 0.17, "work_of_separation_J_m2": 4.16, "roomiest_hole_radius_A": 1.9, "roomiest_hole_radius_in_the_bulk_A": 1.67, "repeat_in_coincidence_cells": 1, "found_by": "A search of 1,282 trials on interatomic potentials, ranked by the learned PET-MAD, varied the grains' slide, the boundary's number of atoms and its repeat, at the crystal's composition. r²SCAN relaxed the lowest candidates, and this is the lowest of those that ended soundly, or the simplest that ties with it."}, "in_the_perfect_crystal": [{"defect": "Ge in place of Al, with one Al vacancy", "searched": {"PET-MAD": {"starts": 20, "forms": 4, "paths": 5}, "r²SCAN": {"forms": 2, "paths": 2}}, "forms": [{"form": "A", "Ge": {"neighbours_A": {"Ir": [2.53, 2.53, 2.53, 2.53, 2.63, 2.63, 2.64, 2.64], "Al": [3.02, 3.02, 3.02, 3.02, 3.13]}, "next_atom_beyond_those_A": 4.12, "Voronoi_volume_A3": 13.7, "from_the_nearest_Al_site_A": 0.11, "Bader_charge_e": 0.7}, "emptiest_Al_site_before_it_was_emptied": {"neighbours_A": {"Ir": [2.59, 2.59, 2.59, 2.59, 2.59, 2.59, 2.59, 2.59], "Al": [2.99, 2.99, 2.99, 2.99, 2.99, 2.99]}, "next_atom_beyond_those_A": 4.23, "Voronoi_volume_A3": 13.4}, "nearest_atom_to_that_site_now_A": 2.6, "Ge_to_that_A": 2.89, "over_the_lowest_form_eV": {"r²SCAN": 0.0}}, {"form": "B", "Ge": {"neighbours_A": {"Ir": [2.55, 2.55, 2.58, 2.58, 2.58, 2.58, 2.6, 2.6], "Al": [3.01, 3.01, 3.01, 3.01, 3.05, 3.05]}, "next_atom_beyond_those_A": 4.21, "Voronoi_volume_A3": 13.3, "from_the_nearest_Al_site_A": 0.03, "Bader_charge_e": 0.72}, "emptiest_Al_site_before_it_was_emptied": {"neighbours_A": {"Ir": [2.59, 2.59, 2.59, 2.59, 2.59, 2.59, 2.59, 2.59], "Al": [2.99, 2.99, 2.99, 2.99, 2.99, 2.99]}, "next_atom_beyond_those_A": 4.23, "Voronoi_volume_A3": 13.4}, "nearest_atom_to_that_site_now_A": 2.6, "Ge_to_that_A": 4.21, "over_the_lowest_form_eV": {"r²SCAN": 0.3}}], "main_hops": [{"hop": 1, "between_forms": ["A", "A"], "atoms_that_move_A": [["Ge", 2.78]], "Ge_at_the_top": {"neighbours_A": {"Ir": [2.3, 2.3, 2.3, 2.3]}, "next_atom_beyond_those_A": 3.33, "Voronoi_volume_A3": 17.2, "Bader_charge_e": 0.8}, "top_over_its_two_ends_eV": {"r²SCAN": [1.65, 1.65]}, "top_over_the_lowest_form_eV": {"r²SCAN": 1.65}}, {"hop": 2, "between_forms": ["A", "B"], "atoms_that_move_A": [["Al", 2.87]], "Al_at_the_top": {"neighbours_A": {"Ir": [2.3, 2.3, 2.31, 2.31]}, "next_atom_beyond_those_A": 3.28, "Voronoi_volume_A3": 17.3, "Bader_charge_e": 2.19}, "top_over_its_two_ends_eV": {"r²SCAN": [2.62, 2.32]}, "top_over_the_lowest_form_eV": {"r²SCAN": 2.62}}], "lowest_route_in_any_direction": {"hops_in_a_repeat": 5, "repeat_A": 2.99, "highest_hop": 2, "migration_barrier_eV": {"r²SCAN": 2.62, "PBEsol": 2.55, "RPBE": 2.31}}}], "at_the_boundary": [{"defect": "Ge in place of Al, with one Al vacancy", "searched": {"PET-MAD": {"starts": 76, "forms": 51, "paths": 98}, "r²SCAN": {"forms": 12, "paths": 8, "further_tops_looked_at": 3}}, "forms": [{"form": "A", "Ge": {"height_A": 0.0, "neighbours_A": {"Ir": [2.43, 2.43, 2.66, 2.66], "Al": [2.68, 2.69]}, "next_atom_beyond_those_A": 3.13, "Voronoi_volume_A3": 17.4, "from_the_nearest_Al_site_A": 1.36, "Bader_charge_e": 0.47}, "emptiest_Al_site_before_it_was_emptied": {"height_A": 1.33, "neighbours_A": {"Ir": [2.58, 2.58, 2.58, 2.58, 2.61, 2.65, 2.65], "Al": [2.67, 2.95, 2.95, 2.98, 3.03, 3.03]}, "next_atom_beyond_those_A": 3.73, "Voronoi_volume_A3": 13.9}, "nearest_atom_to_that_site_now_A": 1.36, "Ge_to_that_A": 1.36, "over_the_lowest_form_eV": {"r²SCAN": 0.0}}, {"form": "B", "Ge": {"height_A": 2.41, "neighbours_A": {"Ir": [2.48, 2.51, 2.56, 2.56, 2.57, 2.66, 2.68, 2.72], "Al": [2.98, 3.06, 3.06, 3.07, 3.18]}, "next_atom_beyond_those_A": 4.07, "Voronoi_volume_A3": 14.0, "from_the_nearest_Al_site_A": 0.14, "Bader_charge_e": 0.68}, "emptiest_Al_site_before_it_was_emptied": {"height_A": 1.33, "neighbours_A": {"Ir": [2.58, 2.58, 2.58, 2.58, 2.61, 2.65, 2.65], "Al": [2.67, 2.95, 2.95, 2.98, 3.03, 3.03]}, "next_atom_beyond_those_A": 3.73, "Voronoi_volume_A3": 13.9}, "nearest_atom_to_that_site_now_A": 2.33, "Ge_to_that_A": 2.82, "over_the_lowest_form_eV": {"r²SCAN": 0.34}}, {"form": "C", "Ge": {"height_A": 0.11, "neighbours_A": {"Ir": [2.53, 2.58, 2.59, 2.59, 2.61, 2.71, 2.72, 2.75], "Al": [3.06, 3.06, 3.12, 3.12, 3.15]}, "next_atom_beyond_those_A": 4.14, "Voronoi_volume_A3": 14.6, "from_the_nearest_Al_site_A": 0.13, "Bader_charge_e": 0.61}, "emptiest_Al_site_before_it_was_emptied": {"height_A": 2.49, "neighbours_A": {"Ir": [2.55, 2.55, 2.58, 2.6, 2.62, 2.62, 2.63, 2.63], "Al": [2.95, 2.95, 3.01, 3.01, 3.02, 3.06]}, "next_atom_beyond_those_A": 4.23, "Voronoi_volume_A3": 13.5}, "nearest_atom_to_that_site_now_A": 2.56, "Ge_to_that_A": 2.93, "over_the_lowest_form_eV": {"r²SCAN": 0.73}}, {"form": "D", "Ge": {"height_A": 1.25, "neighbours_A": {"Ir": [2.55, 2.55, 2.59, 2.61, 2.62, 2.65, 2.66], "Al": [2.6, 2.97, 3.04, 3.07, 3.11]}, "next_atom_beyond_those_A": 3.66, "Voronoi_volume_A3": 14.4, "from_the_nearest_Al_site_A": 0.12, "Bader_charge_e": 0.45}, "emptiest_Al_site_before_it_was_emptied": {"height_A": 0.0, "neighbours_A": {"Ir": [2.59, 2.59, 2.66, 2.66, 2.67, 2.67, 2.67, 2.67], "Al": [3.03, 3.03, 3.03, 3.03, 3.06, 3.06]}, "next_atom_beyond_those_A": 4.23, "Voronoi_volume_A3": 14.3}, "nearest_atom_to_that_site_now_A": 2.59, "Ge_to_that_A": 2.92, "over_the_lowest_form_eV": {"r²SCAN": 0.75}}, {"form": "E", "Ge": {"height_A": 2.37, "neighbours_A": {"Ir": [2.5, 2.5, 2.54, 2.55, 2.61, 2.68, 2.68, 2.72], "Al": [2.98, 2.98, 3.05, 3.05, 3.17]}, "next_atom_beyond_those_A": 4.12, "Voronoi_volume_A3": 13.9, "from_the_nearest_Al_site_A": 0.13, "Bader_charge_e": 0.68}, "emptiest_Al_site_before_it_was_emptied": {"height_A": 0.0, "neighbours_A": {"Ir": [2.59, 2.59, 2.66, 2.66, 2.67, 2.67, 2.67, 2.67], "Al": [3.03, 3.03, 3.03, 3.03, 3.06, 3.06]}, "next_atom_beyond_those_A": 4.23, "Voronoi_volume_A3": 14.3}, "nearest_atom_to_that_site_now_A": 2.61, "Ge_to_that_A": 2.93, "over_the_lowest_form_eV": {"r²SCAN": 1.07}}, {"form": "F", "Ge": {"height_A": 2.45, "neighbours_A": {"Ir": [2.5, 2.5, 2.55, 2.56, 2.61, 2.62, 2.62, 2.65], "Al": [2.99, 2.99, 3.06, 3.06, 3.07, 3.13]}, "next_atom_beyond_those_A": 4.19, "Voronoi_volume_A3": 13.4, "from_the_nearest_Al_site_A": 0.05, "Bader_charge_e": 0.72}, "emptiest_Al_site_before_it_was_emptied": {"height_A": 2.49, "neighbours_A": {"Ir": [2.55, 2.55, 2.58, 2.6, 2.62, 2.62, 2.63, 2.63], "Al": [2.95, 2.95, 3.01, 3.01, 3.02, 3.06]}, "next_atom_beyond_those_A": 4.23, "Voronoi_volume_A3": 13.5}, "nearest_atom_to_that_site_now_A": 2.56, "Ge_to_that_A": 4.95, "over_the_lowest_form_eV": {"r²SCAN": 1.13}}, {"form": "G", "Ge": {"height_A": 2.46, "neighbours_A": {"Ir": [2.52, 2.52, 2.55, 2.56, 2.6, 2.63, 2.63, 2.65], "Al": [2.97, 2.97, 3.05, 3.06, 3.07, 3.1]}, "next_atom_beyond_those_A": 4.23, "Voronoi_volume_A3": 13.4, "from_the_nearest_Al_site_A": 0.04, "Bader_charge_e": 0.71}, "emptiest_Al_site_before_it_was_emptied": {"height_A": 0.0, "neighbours_A": {"Ir": [2.59, 2.59, 2.66, 2.66, 2.67, 2.67, 2.67, 2.67], "Al": [3.03, 3.03, 3.03, 3.03, 3.06, 3.06]}, "next_atom_beyond_those_A": 4.23, "Voronoi_volume_A3": 14.3}, "nearest_atom_to_that_site_now_A": 2.59, "Ge_to_that_A": 4.19, "over_the_lowest_form_eV": {"r²SCAN": 1.32}}], "main_hops": [{"hop": 1, "between_forms": ["C", "E"], "atoms_that_move_A": [["Ge", 2.8]], "Ge_at_the_top": {"height_A": 1.38, "neighbours_A": {"Ir": [2.3, 2.31, 2.35, 2.4]}, "next_atom_beyond_those_A": 2.97, "Voronoi_volume_A3": 17.6, "Bader_charge_e": 0.71}, "top_over_its_two_ends_eV": {"r²SCAN": [1.27, 0.93]}, "top_over_the_lowest_form_eV": {"r²SCAN": 2.0}}, {"hop": 2, "between_forms": ["A", "D"], "atoms_that_move_A": [["Al", 3.09], ["Ge", 1.28]], "Ge_at_the_top": {"height_A": 1.38, "neighbours_A": {"Al": [2.41, 2.89, 2.95, 3.03, 3.16], "Ir": [2.49, 2.5, 2.55, 2.58, 2.64, 2.66, 2.74]}, "next_atom_beyond_those_A": 3.61, "Voronoi_volume_A3": 13.5, "Bader_charge_e": 0.28}, "top_over_its_two_ends_eV": {"r²SCAN": [2.23, 1.48]}, "top_over_the_lowest_form_eV": {"r²SCAN": 2.23}}, {"hop": 3, "between_forms": ["G", "B"], "atoms_that_move_A": [["Al", 2.93]], "Al_at_the_top": {"height_A": 0.62, "neighbours_A": {"Ir": [2.33, 2.42, 2.44, 2.65], "Al": [2.44]}, "next_atom_beyond_those_A": 3.05, "Voronoi_volume_A3": 17.5, "Bader_charge_e": 2.08}, "top_over_its_two_ends_eV": {"r²SCAN": [1.17, 2.15]}, "top_over_the_lowest_form_eV": {"r²SCAN": 2.49}}, {"hop": 4, "between_forms": ["one that isn't listed", "one that isn't listed"], "atoms_that_move_A": [["Al", 2.93]], "Al_at_the_top": {"height_A": 1.25, "neighbours_A": {"Ir": [2.32, 2.32, 2.39, 2.39]}, "next_atom_beyond_those_A": 2.95, "Voronoi_volume_A3": 17.9, "Bader_charge_e": 2.16}, "top_over_the_lowest_form_eV": {"r²SCAN": 3.01}}, {"hop": 5, "between_forms": ["F", "E"], "atoms_that_move_A": [["Al", 2.9]], "Al_at_the_top": {"height_A": 1.23, "neighbours_A": {"Ir": [2.33, 2.33, 2.34, 2.36]}, "next_atom_beyond_those_A": 3.18, "Voronoi_volume_A3": 18.0, "Bader_charge_e": 2.15}, "top_over_its_two_ends_eV": {"r²SCAN": [1.96, 2.01]}, "top_over_the_lowest_form_eV": {"r²SCAN": 3.08}}], "lowest_route_along_[1-10]": {"hops_in_a_repeat": 10, "repeat_A": {"[1-10]": 4.23, "[11-1]": 0.0}, "highest_hop": 3, "migration_barrier_eV": {"r²SCAN": 2.49, "PBEsol": 2.36, "RPBE": 2.22}}, "lowest_route_along_[11-1]": {"hops_in_a_repeat": 13, "repeat_A": {"[1-10]": 0.0, "[11-1]": 5.18}, "highest_hop": 5, "migration_barrier_eV": {"r²SCAN": 3.08, "PBEsol": 2.97, "RPBE": 2.73}}}], "result": {"in the perfect crystal": {"migration_barrier_eV": {"r²SCAN": 2.62, "PBEsol": 2.55, "RPBE": 2.31}}, "along [1-10]": {"migration_barrier_eV": {"r²SCAN": 2.49, "PBEsol": 2.36, "RPBE": 2.22}}, "along [11-1]": {"migration_barrier_eV": {"r²SCAN": 3.08, "PBEsol": 2.97, "RPBE": 2.73}}, "segregation_energy_eV_negative_if_bound": {"r²SCAN": -0.33, "PBEsol": -0.23, "RPBE": -0.26}, "easiest_top_over_the_lowest_state_in_the_perfect_crystal_eV": {"r²SCAN": 2.16, "PBEsol": 2.13, "RPBE": 1.96}, "easiest_direction_less_the_perfect_crystal_eV": {"r²SCAN": -0.13, "PBEsol": -0.18, "RPBE": -0.09}, "agreement": "The methods agree on the sign. In r²SCAN, PBEsol and RPBE the migration barrier is lower along the boundary. They span 0.09 eV, or 50% of the largest.", "with_the_segregation_energy_counted": {"about": "That difference plus the segregation energy is the change in the activation energy of the flux that this defect carries, while it's dilute and in equilibrium with the perfect crystal. A strongly bound one soon fills its sites, and then gains less. Another defect may carry more.", "easiest_direction_less_the_perfect_crystal_eV": {"r²SCAN": -0.45, "PBEsol": -0.41, "RPBE": -0.34}, "agreement": "The methods agree on the sign. In r²SCAN, PBEsol and RPBE that flux has a lower activation energy along the boundary. They span 0.11 eV, or 24% of the largest."}, "second_code": "On the same structures and the relaxations' k-points, r²SCAN gives the easiest route a migration barrier of 2.49 eV in our DFT code and 2.49 eV in VASP, 0% apart.", "log10_rates": {"about": "The common logarithm of (kT/h) exp(−E/kT), per second, with that migration barrier as E. The prefactor is assumed, and entropies and correlation are left out, so it may be off by a few powers of ten. It's for a defect that is already there.", "at_100_C": {"easiest direction": {"r²SCAN": -20.7, "PBEsol": -19.0, "RPBE": -17.1, "spread": 3.6}, "perfect crystal": {"r²SCAN": -22.5, "PBEsol": -21.5, "RPBE": -18.3, "spread": 4.2}}, "at_400_C": {"easiest direction": {"r²SCAN": -5.5, "PBEsol": -4.5, "RPBE": -3.5, "spread": 2.0}, "perfect crystal": {"r²SCAN": -6.5, "PBEsol": -5.9, "RPBE": -4.1, "spread": 2.4}}}}, "structures": {"of": "Ge in place of Al, with one Al vacancy, at the boundary, relaxed in r²SCAN", "cell_A": [[8.4672, 5.1851, 0.0], [-8.4672, 5.1851, 0.0], [0.0, 0.0, 24.7844]], "boundary_at_z_A": 12.39, "symbols": "Ir Ir Ir Ir Ir Ir Ir Ir Ir Ir Ir Ir Al Al Al Al Al Al Al Al Al Al Al Al Ir Ir Ir Ir Ir Ir Ir Ir Ir Ir Ir Ir Ir Ir Ir Ir Ir Ir Ir Ir Ir Ir Ir Ir Ir Ir Ir Ir Ir Ir Ir Ir Ir Ir Ir Ir Ir Ir Ir Ir Ir Ir Ir Ir Ir Ir Ir Ir Ir Ir Ir Ir Ir Ir Ir Ir Ir Ir Ir Ir Ir Ir Ir Ir Ir Ir Ir Ir Al Al Al Al Al Al Al Al Al Al Al Al Al Al Al Al Al Al Al Al Al Al Al Al Al Al Al Al Al Al Al Al Al Al Al Al Al Al Al Al Al Al Al Al Al Al Al Al Al Al Al Al Al Al Al Al Al Al Al Al Al Al Al Al Al Al Ge", "lowest_form_A": [[-2.12, 6.96, 0.0], [-4.23, 8.66, 1.37], [-4.23, 8.66, 23.42], [2.12, 1.78, 0.0], [0.0, 3.48, 1.37], [0.0, 3.48, 23.42], [2.12, 6.96, 0.0], [0.0, 8.66, 1.37], [0.0, 8.66, 23.42], [6.35, 6.96, 0.0], [4.23, 8.66, 1.37], [4.23, 8.66, 23.42], [-2.12, 9.56, 0.0], [-4.23, 6.09, 1.33], [-4.23, 6.09, 23.45], [2.12, 4.37, 0.0], [0.0, 0.9, 1.33], [0.0, 0.9, 23.45], [2.12, 9.56, 0.0], [0.0, 6.09, 1.33], [0.0, 6.09, 23.45], [6.35, 9.56, 0.0], [4.23, 6.09, 1.33], [4.23, 6.09, 23.45], [-2.12, 5.2, 2.53], [-4.23, 6.92, 3.79], [-2.12, 8.64, 4.99], [-4.23, 5.18, 6.21], [-2.1, 6.9, 7.42], [-4.23, 8.62, 8.61], [-2.11, 10.36, 9.87], [-4.23, 6.91, 11.04], [-2.08, 8.61, 12.39], [-4.23, 6.91, 13.74], [-2.11, 10.36, 14.91], [-4.23, 8.63, 16.17], [-2.1, 6.9, 17.36], [-4.23, 5.18, 18.58], [-2.12, 8.64, 19.8], [-4.23, 6.92, 21.0], [-2.12, 5.2, 22.26], [2.12, 0.02, 2.53], [-0.0, 1.73, 3.78], [2.12, 3.46, 4.99], [-0.01, -0.0, 6.2], [2.11, 1.72, 7.42], [-0.0, 3.44, 8.62], [2.11, 5.18, 9.87], [0.03, 1.74, 11.03], [2.07, 3.43, 12.39], [0.03, 1.74, 13.76], [2.11, 5.18, 14.91], [-0.0, 3.44, 16.16], [2.11, 1.72, 17.36], [-0.0, -0.0, 18.58], [2.12, 3.46, 19.8], [-0.0, 1.73, 21.0], [2.12, 0.02, 22.26], [2.12, 5.2, 2.53], [0.0, 6.92, 3.78], [2.12, 8.65, 4.98], [0.01, 5.18, 6.2], [2.13, 6.91, 7.42], [0.0, 8.63, 8.62], [2.12, 10.37, 9.87], [-0.03, 6.92, 11.03], [2.09, 8.62, 12.39], [-0.03, 6.92, 13.76], [2.12, 10.37, 14.92], [0.0, 8.63, 16.17], [2.13, 6.91, 17.37], [0.01, 5.18, 18.58], [2.12, 8.65, 19.8], [0.0, 6.92, 21.0], [2.12, 5.2, 22.26], [6.35, 5.2, 2.53], [4.23, 6.92, 3.78], [6.35, 8.65, 4.98], [4.23, 5.19, 6.2], [6.34, 6.91, 7.42], [4.23, 8.63, 8.64], [6.35, 10.37, 9.87], [4.23, 6.84, 11.03], [6.36, 8.62, 12.39], [4.24, 6.84, 13.75], [6.35, 10.37, 14.92], [4.23, 8.63, 16.15], [6.34, 6.91, 17.37], [4.23, 5.19, 18.59], [6.35, 8.65, 19.8], [4.23, 6.92, 21.01], [6.35, 5.2, 22.26], [-2.12, 7.78, 2.5], [-4.23, 9.52, 3.75], [-2.12, 6.05, 4.98], [-4.23, 7.78, 6.23], [-2.12, 9.5, 7.45], [-4.23, 6.05, 8.66], [-2.16, 7.81, 9.9], [-2.13, 6.02, 12.39], [-2.16, 7.81, 14.88], [-4.23, 6.05, 16.12], [-2.12, 9.5, 17.34], [-4.23, 7.78, 18.56], [-2.12, 6.05, 19.81], [-4.23, 9.51, 21.03], [-2.12, 7.78, 22.28], [2.12, 2.6, 2.5], [0.0, 4.33, 3.75], [2.12, 0.86, 4.98], [-0.0, 2.59, 6.2], [2.12, 4.32, 7.45], [-0.02, 0.85, 8.66], [2.16, 2.62, 9.9], [-0.0, 4.31, 11.05], [2.13, 0.83, 12.39], [-0.0, 4.31, 13.73], [2.16, 2.62, 14.88], [-0.02, 0.85, 16.12], [2.12, 4.32, 17.34], [-0.0, 2.59, 18.58], [2.12, 0.86, 19.81], [0.0, 4.33, 21.03], [2.12, 2.6, 22.28], [2.12, 7.79, 2.5], [-0.0, 9.52, 3.75], [2.12, 6.05, 4.97], [0.0, 7.77, 6.2], [2.12, 9.5, 7.44], [0.02, 6.03, 8.66], [2.12, 7.77, 9.91], [0.0, 9.5, 11.05], [2.0, 6.04, 12.39], [0.0, 9.5, 13.73], [2.12, 7.77, 14.87], [0.02, 6.03, 16.12], [2.12, 9.5, 17.35], [0.0, 7.77, 18.58], [2.12, 6.05, 19.81], [-0.0, 9.51, 21.03], [2.12, 7.79, 22.29], [6.35, 7.79, 2.5], [4.23, 9.52, 3.75], [6.35, 6.05, 4.97], [4.23, 7.78, 6.21], [6.35, 9.5, 7.44], [4.24, 6.0, 8.68], [6.34, 7.77, 9.91], [4.23, 9.48, 11.07], [6.47, 6.04, 12.39], [4.23, 9.48, 13.72], [6.34, 7.77, 14.87], [4.24, 6.0, 16.11], [6.35, 9.5, 17.35], [4.23, 7.78, 18.58], [6.35, 6.05, 19.81], [4.23, 9.52, 21.03], [6.35, 7.79, 22.29], [-4.24, 9.74, 12.4]], "top_of_the_easiest_route_A": [[-2.12, 6.96, 0.0], [-4.23, 8.66, 1.37], [-4.23, 8.66, 23.42], [2.12, 1.78, 0.0], [0.0, 3.48, 1.37], [0.0, 3.48, 23.42], [2.12, 6.96, 0.0], [0.0, 8.66, 1.37], [0.0, 8.66, 23.42], [6.35, 6.96, 0.0], [4.23, 8.66, 1.37], [4.23, 8.66, 23.42], [-2.12, 9.56, 0.0], [-4.23, 6.09, 1.33], [-4.23, 6.09, 23.45], [2.12, 4.37, 0.0], [0.0, 0.9, 1.33], [0.0, 0.9, 23.45], [2.12, 9.56, 0.0], [0.0, 6.09, 1.33], [0.0, 6.09, 23.45], [6.35, 9.56, 0.0], [4.23, 6.09, 1.33], [4.23, 6.09, 23.45], [-2.12, 5.21, 2.52], [-4.23, 6.94, 3.78], [-2.11, 8.67, 4.97], [-4.23, 5.23, 6.18], [-2.1, 6.95, 7.42], [-4.22, 8.66, 8.61], [-2.08, 10.39, 9.78], [-4.22, 6.96, 11.03], [-2.06, 8.47, 12.48], [-4.25, 6.8, 13.75], [-2.13, 10.28, 14.93], [-4.25, 8.55, 16.2], [-2.12, 6.86, 17.38], [-4.24, 5.14, 18.59], [-2.12, 8.62, 19.8], [-4.24, 6.9, 21.01], [-2.12, 5.19, 22.26], [2.12, 0.03, 2.52], [0.0, 1.75, 3.78], [2.12, 3.49, 4.98], [0.0, 0.03, 6.19], [2.12, 1.76, 7.42], [0.01, 3.49, 8.61], [2.13, 5.23, 9.88], [0.02, 1.76, 11.02], [2.08, 3.4, 12.44], [0.01, 1.66, 13.72], [2.1, 5.11, 14.94], [-0.02, 3.39, 16.17], [2.1, 1.67, 17.37], [-0.01, -0.04, 18.58], [2.11, 3.43, 19.81], [-0.0, 1.71, 21.01], [2.12, 0.0, 22.26], [2.12, 5.21, 2.52], [0.0, 6.94, 3.78], [2.12, 8.67, 4.97], [0.01, 5.22, 6.19], [2.13, 6.95, 7.4], [-0.01, 8.67, 8.61], [2.12, 10.4, 9.86], [-0.03, 6.95, 11.01], [2.09, 8.6, 12.4], [0.02, 6.84, 13.76], [2.12, 10.29, 14.92], [0.01, 8.57, 16.17], [2.12, 6.86, 17.37], [-0.0, 5.15, 18.59], [2.12, 8.61, 19.8], [-0.0, 6.9, 21.01], [2.12, 5.19, 22.26], [6.35, 5.21, 2.52], [4.24, 6.94, 3.77], [6.35, 8.68, 4.97], [4.23, 5.22, 6.19], [6.35, 6.96, 7.4], [4.24, 8.7, 8.59], [6.37, 10.42, 9.84], [4.17, 7.12, 10.94], [6.37, 8.59, 12.38], [4.23, 6.76, 13.69], [6.34, 10.29, 14.94], [4.24, 8.57, 16.15], [6.34, 6.86, 17.36], [4.23, 5.14, 18.59], [6.35, 8.61, 19.81], [4.23, 6.9, 21.01], [6.35, 5.19, 22.26], [-2.12, 7.8, 2.49], [-4.23, 9.54, 3.75], [-2.11, 6.08, 4.97], [-4.23, 7.82, 6.22], [-2.12, 9.55, 7.39], [-4.24, 6.08, 8.64], [-3.48, 10.29, 11.77], [-2.11, 5.92, 12.43], [-4.29, 9.3, 13.85], [-2.12, 7.7, 14.91], [-4.24, 5.97, 16.14], [-2.12, 9.46, 17.34], [-4.24, 7.73, 18.6], [-2.12, 6.02, 19.82], [-4.24, 9.49, 21.04], [-2.12, 7.78, 22.29], [2.12, 2.61, 2.5], [0.0, 4.35, 3.74], [2.12, 0.9, 4.97], [0.0, 2.63, 6.2], [2.13, 4.36, 7.44], [0.02, 0.91, 8.65], [2.14, 2.66, 9.94], [0.02, 4.33, 11.07], [2.11, 0.81, 12.39], [-0.01, 4.23, 13.73], [2.08, 2.51, 14.88], [-0.02, 0.8, 16.11], [2.1, 4.27, 17.36], [-0.01, 2.55, 18.58], [2.11, 0.83, 19.82], [-0.0, 4.31, 21.04], [2.11, 2.59, 22.29], [2.12, 7.8, 2.49], [0.0, 9.54, 3.75], [2.12, 6.08, 4.96], [0.01, 7.81, 6.2], [2.12, 9.54, 7.42], [0.05, 6.06, 8.65], [2.07, 7.83, 9.87], [-0.02, 9.58, 11.12], [2.12, 5.97, 12.36], [-0.02, 9.45, 13.74], [2.14, 7.7, 14.86], [-0.01, 5.98, 16.14], [2.12, 9.45, 17.35], [-0.0, 7.74, 18.59], [2.12, 6.02, 19.81], [-0.0, 9.49, 21.03], [2.12, 7.77, 22.29], [6.35, 7.8, 2.49], [4.24, 9.54, 3.74], [6.35, 6.08, 4.97], [4.24, 7.82, 6.2], [6.36, 9.54, 7.42], [4.23, 6.07, 8.67], [6.37, 7.81, 9.92], [4.25, 9.62, 11.06], [4.24, 9.36, 13.71], [6.34, 7.67, 14.82], [4.23, 5.98, 16.12], [6.34, 9.45, 17.36], [4.23, 7.73, 18.58], [6.35, 6.02, 19.81], [4.23, 9.49, 21.04], [6.35, 7.77, 22.29], [-2.17, 7.87, 9.97]]}, "run_times": ["search for forms and paths on the learned potential PET-MAD (159 atoms): 814 s on 16 vCPUs (Intel Xeon).", "r²SCAN relaxations of forms, paths and saddles in our DFT code, 5 runs (127 to 159 atoms): 373 to 1,228 s each on 8 vCPUs (AMD EPYC 9755).", "force constants on the learned potential PET-MAD, from which DFT's optimiser starts, 20 runs (159 atoms): 32 to 96 s each on 8 vCPUs (AMD EPYC, Intel Xeon).", "r²SCAN relaxations of forms, paths and saddles in our DFT code, 20 runs (159 atoms): 12 to 27 s each on one H100.", "search for forms and paths on the learned potential PET-MAD, 7 runs (127 to 159 atoms): 2 to 121 s each on 8 vCPUs (AMD EPYC, Intel Xeon).", "r²SCAN single point, with a search for lower electronic states, in our DFT code, 16 runs (127 to 159 atoms): 39 to 76 s each on one H100.", "PBEsol stresses of the perfect crystal, for its lattice, in our DFT code (2 atoms): 8 s on 16 vCPUs (AMD EPYC).", "PBEsol single point, with a search for lower electronic states, in our DFT code, 5 runs (127 to 159 atoms): 17 to 22 s each on one H100.", "RPBE stresses of the perfect crystal, for its lattice, in our DFT code (2 atoms): 8 s on 16 vCPUs (AMD EPYC).", "RPBE single point, with a search for lower electronic states, in our DFT code, 5 runs (127 to 159 atoms): 18 to 19 s each on one H100.", "r²SCAN single point, with a search for lower electronic states, in our DFT code, 2 runs (128 to 160 atoms): 322 to 694 s each on 16 vCPUs (AMD EPYC).", "PBEsol single point, with a search for lower electronic states, in our DFT code, 2 runs (128 to 160 atoms): 93 to 241 s each on 16 vCPUs (AMD EPYC).", "RPBE single point, with a search for lower electronic states, in our DFT code, 2 runs (128 to 160 atoms): 83 to 266 s each on 16 vCPUs (AMD EPYC)."]}